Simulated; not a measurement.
{"subject": "Segregation of Ru to the Σ11 (113)[1-10] symmetric tilt boundary of Rh (fcc)", "series": ["Guests at the Σ11 (113)[1-10] symmetric tilt boundary of Rh (fcc), in which the guest changes", "Ru at the grain boundaries of Rh (fcc), in which the boundary changes", "Ru at the Σ11 (113)[1-10] symmetric tilt boundary of fcc metals, in which the host changes"], "method": "Plane-wave PAW r²SCAN, at a cutoff of 450 eV, with no spin–orbit coupling, zero-point energy or entropy. The periodic cell has 168 sites and one guest for every 0.84 nm² of the boundary, 8.9 Å from its images. Its size is fixed, and its second boundary, whose atoms are held, is 13.9 Å away. The learned potential PET-MAD proposed forms at the boundary from 19 starts. r²SCAN relaxed 4 of those forms, mostly the likeliest to be lowest. The perfect crystal, in a cell of 108 sites, was searched likewise. The starts had the guest both on sites and in holes, and an atom that it replaces goes to the perfect crystal. A guest beside a vacancy wasn't tried, and a large one may lie lower there. Relaxations ran to 0.015 eV/Å, looser than the program's default, on 5 k-points with a Gaussian smearing of 0.25 eV. Each energy is a single point on 24 k-points, at a smearing of 0.15 eV, with a search for lower electronic states, extrapolated to no smearing. In those the program solves a few k-points and interpolates to the rest, which isn't its default, and the search's trials take a coarser mesh. The other cells' meshes are about as dense. The other methods are such single points on r²SCAN's lowest structures, scaled to their own volume of Rh: PBEsol (360 eV, lengths × 0.9943) and RPBE (360 eV, lengths × 1.0142). Neighbours are an element's atoms up to 1.25 times as far as its nearest. A segregation energy is a form's energy less that of the guest's lowest form in the perfect crystal, so a negative one means that the boundary binds it. Whether the guest would dissolve or precipitate isn't tested.", "known_errors": "In our tests on 14 cases in metals, twice the area moved the lowest segregation energy by 0.04 eV on average (6% of the mean size, and at most 0.20 eV), and the change in the work of separation by 0.05 eV on average (5% of the mean size, and at most 0.39 eV). Harder searches on other potentials found a form over 0.05 eV lower, in the bulk or at the boundary, in none of 40 random cases, and on the faces in 1 of 40.", "lab_check": "This sort missed its lab check, of segregation energies in metals. Differences between guests' enthalpies in one metal were off by 0.43 eV, or 139% of their measured size. The median of three of our higher-energy boundaries stood for a polycrystal. Ours is the lowest site's energy at 0 K, while a measurement is made hot, and averages over many sites.", "clean_boundary": {"method": "r²SCAN", "crystal": "fcc", "sigma": 11, "disorientation_deg": 50.48, "energy_J_m2": 0.515, "excess_volume_A": 0.12, "work_of_separation_J_m2": 4.86, "roomiest_hole_radius_A": 2.05, "roomiest_hole_radius_in_the_bulk_A": 1.9, "repeat_in_coincidence_cells": 1, "found_by": "A search of 3,020 trials on interatomic potentials, ranked by the learned PET-MAD, varied the grains' slide, the boundary's number of atoms and its repeat, at the crystal's composition. r²SCAN relaxed the lowest candidates, and this is the lowest of those that ended soundly, or the simplest that ties with it."}, "in_the_perfect_crystal": [{"form": "in place of Rh", "r²SCAN": {"site_without_the_guest": {"neighbours": "12 Rh at a mean 2.69 Å", "Voronoi_volume_A3": 13.7}, "guest_to_neighbours_A": {"Rh": [2.67, 2.67, 2.67, 2.67, 2.67, 2.67, 2.67, 2.67, 2.67, 2.67, 2.67, 2.67]}, "guest_Voronoi_volume_A3": 13.5, "largest_move_of_the_host_A": 0.01, "guest_Bader_charge_e": 0.25}}], "at_the_boundary": [{"form": "in place of Rh, 2.3 Å from the plane", "such_places_per_nm2": 16.7, "r²SCAN": {"site_without_the_guest": {"neighbours": "12 Rh at a mean 2.69 Å", "Voronoi_volume_A3": 13.8}, "guest_to_neighbours_A": {"Rh": [2.62, 2.63, 2.64, 2.67, 2.67, 2.69, 2.69, 2.69, 2.7, 2.7, 2.7, 2.7]}, "guest_Voronoi_volume_A3": 13.5, "largest_move_of_the_host_A": 0.02, "guest_Bader_charge_e": 0.24, "segregation_energy_eV": -0.01}}, {"form": "in place of Rh, 3.5 Å from the plane (the tightest site)", "such_places_per_nm2": 16.7, "r²SCAN": {"site_without_the_guest": {"neighbours": "12 Rh at a mean 2.68 Å", "Voronoi_volume_A3": 13.6}, "guest_to_neighbours_A": {"Rh": [2.63, 2.63, 2.66, 2.67, 2.67, 2.67, 2.67, 2.68, 2.68, 2.68, 2.68, 2.69]}, "guest_Voronoi_volume_A3": 13.4, "largest_move_of_the_host_A": 0.02, "guest_Bader_charge_e": 0.25, "segregation_energy_eV": -0.01}}, {"form": "in place of Rh, 1.3 Å from the plane", "such_places_per_nm2": 16.7, "r²SCAN": {"site_without_the_guest": {"neighbours": "11 Rh at a mean 2.67 Å", "Voronoi_volume_A3": 14.1}, "guest_to_neighbours_A": {"Rh": [2.51, 2.62, 2.62, 2.62, 2.62, 2.64, 2.68, 2.68, 2.72, 2.74, 2.75]}, "guest_Voronoi_volume_A3": 13.8, "largest_move_of_the_host_A": 0.03, "guest_Bader_charge_e": 0.25, "segregation_energy_eV": 0.01}}, {"form": "in place of Rh, on the plane (the roomiest site)", "such_places_per_nm2": 8.35, "r²SCAN": {"site_without_the_guest": {"neighbours": "12 Rh at a mean 2.73 Å", "Voronoi_volume_A3": 14.5}, "guest_to_neighbours_A": {"Rh": [2.67, 2.67, 2.7, 2.7, 2.7, 2.71, 2.71, 2.71, 2.71, 2.71, 2.75, 2.75]}, "guest_Voronoi_volume_A3": 14.3, "largest_move_of_the_host_A": 0.02, "guest_Bader_charge_e": 0.22, "segregation_energy_eV": 0.09}}], "lowest_form": {"segregation_energy_eV": {"r²SCAN": -0.01, "PBEsol": -0.01, "RPBE": -0.01}, "agreement": "In r²SCAN, PBEsol and RPBE the value is within 0.05 eV of zero."}, "cohesion": {"method": "The cell is parted at the weakest cut that was found for the clean boundary (others may be as weak) by 13 Å of vacuum, with a dipole correction, and relaxed. The change in the work of separation is the guest's energy on the faces less that in its lowest form at the boundary (Rice and Wang's measure), so a positive one strengthens it and a negative one embrittles it. This is ideal brittle parting, with no plasticity, and it matters only as far as the guest gathers there. r²SCAN relaxed 3 of the potential's forms on the faces.", "lab_check": "This sort passed its lab check, of the sign of a guest's effect on cohesion in metals. Most of those measurements are loose, and the size of the change is unchecked.", "with_the_guest_in_its_lowest_form_on_or_just_under_either_face": {"form": "in place of Rh, 2.1 Å beneath the outermost plane of a face", "r²SCAN": {"site_without_the_guest": {"neighbours": "12 Rh at a mean 2.67 Å", "Voronoi_volume_A3": 13.5}, "guest_to_neighbours_A": {"Rh": [2.57, 2.57, 2.65, 2.67, 2.67, 2.67, 2.67, 2.67, 2.67, 2.69, 2.69, 2.72]}, "guest_Voronoi_volume_A3": 13.3, "largest_move_of_the_host_A": 0.03, "guest_Bader_charge_e": 0.27, "change_in_work_function_eV": -0.02, "segregation_energy_eV": -0.01}, "change_in_work_of_separation_eV_per_guest": {"r²SCAN": 0.0, "PBEsol": 0.0, "RPBE": -0.01}, "at_this_coverage": {"r²SCAN": {"J_m2": 0.0, "percent_of_the_clean_work": 0.0}}, "agreement": "In r²SCAN, PBEsol and RPBE the value is within 0.05 eV of zero."}, "with_the_guest_left_where_that_cut_finds_it": "the same form"}, "structure": {"about": "The lowest form at the boundary, relaxed in r²SCAN, in Å, from the guest outwards. The boundary is normal to z.", "cell": [[9.406, 4.457, 0.0], [0.0, 8.913, 0.0], [0.0, 0.0, 27.75]], "atoms": "Ru 0.00 0.00 0.00; Rh 1.33 -2.00 1.05; Rh -1.34 -2.00 1.05; Rh 0.00 2.42 1.04; Rh -2.67 0.00 -0.01; Rh 2.67 0.00 -0.01; Rh 1.33 0.41 2.30; Rh -1.34 0.41 2.30; Rh 1.34 2.01 -1.19; Rh -1.34 2.02 -1.19; Rh 0.00 -2.42 -1.19; Rh 1.34 -0.40 -2.32; Rh -1.34 -0.40 -2.32; Rh 2.69 2.45 1.05; Rh -2.69 2.45 1.05; Rh 2.69 -2.43 -1.19; Rh -2.69 -2.43 -1.19; Rh 0.00 1.63 -3.48; Rh 1.34 -2.02 3.58; Rh -1.35 -2.02 3.58; Rh 0.00 2.44 3.58; Rh 4.03 -2.01 1.05; Rh -4.03 -2.01 1.05; Rh 0.00 0.00 4.64; Rh -1.34 -4.45 -0.01; Rh 0.00 -4.04 2.32; Rh 1.34 4.46 -0.01; Rh 4.03 0.41 2.31; Rh 4.03 2.02 -1.19; Rh -4.03 2.02 -1.19; Rh -4.03 0.41 2.31; Rh 4.03 -0.40 -2.33; Rh -4.03 -0.40 -2.33; Rh 0.00 4.05 -2.33; Rh -1.34 -2.83 -3.47; Rh 1.34 -2.83 -3.47; Rh -2.69 1.62 -3.47; Rh 2.69 1.62 -3.47; Rh 0.00 -0.80 -4.62; Rh 2.69 2.43 3.58; Rh -2.69 2.43 3.58; Rh -2.69 0.00 4.64; Rh 2.69 0.00 4.64; Rh -2.69 -4.06 2.32; Rh 2.69 4.06 -2.33; Rh 2.69 -0.81 -4.63; Rh -2.69 -0.81 -4.63; Rh 4.03 -2.02 3.58; Rh -4.03 -2.02 3.58; Rh -4.02 -4.45 -0.01; Rh 4.02 4.46 -0.01; Rh -2.69 -4.85 -2.33; Rh 2.69 4.86 2.32; Rh -4.03 -2.83 -3.47; Rh 1.34 3.65 -4.62; Rh -1.34 3.65 -4.62; Rh 1.34 1.22 -5.77; Rh -1.35 1.22 -5.77; Rh 1.34 2.02 5.82; Rh -1.34 2.02 5.82; Rh 0.00 -2.43 5.82; Rh -1.34 -4.46 4.64; Rh 1.34 4.46 4.64; Rh 0.00 -3.24 -5.77; Rh 2.69 -2.44 5.82; Rh -2.69 -2.44 5.82; Rh 1.34 -0.40 6.96; Rh -1.34 -0.40 6.96; Rh 4.03 3.65 -4.62; Rh -2.69 -3.24 -5.77; Rh 4.03 1.22 -5.77; Rh -4.03 1.22 -5.77; Rh 1.34 -1.21 -6.91; Rh -1.34 -1.21 -6.91; Rh 4.03 2.02 5.82; Rh -4.03 2.02 5.82; Rh -4.03 -4.46 4.64; Rh 4.03 4.46 4.64; Rh 0.00 3.24 -6.91; Rh 0.00 4.05 6.96; Rh 4.03 -0.40 6.96; Rh -4.03 -0.40 6.96; Rh -4.03 -5.26 -4.62; Rh 4.03 6.08 -3.47; Rh 0.00 0.82 -8.05; Rh 2.69 3.24 -6.91; Rh 4.03 -1.21 -6.91; Rh -4.03 -1.21 -6.91; Rh 0.00 1.62 8.11; Rh 2.69 4.05 6.96; Rh 2.69 5.68 -5.77; Rh 2.69 0.82 -8.05; Rh -2.69 0.82 -8.05; Rh -1.34 -2.83 8.11; Rh 1.34 -2.83 8.11; Rh -2.69 1.62 8.11; Rh 2.69 1.62 8.11; Rh -2.69 -4.86 6.96; Rh 1.34 -3.63 -8.05; Rh -1.34 -3.63 -8.05; Rh 0.00 -0.81 9.25; Rh -2.69 -5.67 -6.91; Rh 0.00 -1.61 -9.23; Rh -4.03 -2.83 8.11; Rh 2.69 -0.81 9.25; Rh -2.69 -0.81 9.25; Rh -4.03 -3.63 -8.05; Rh 2.68 -1.61 -9.23; Rh -2.69 -1.61 -9.23; Rh 1.34 2.84 -9.23; Rh -1.35 2.84 -9.23; Rh 1.34 3.65 9.25; Rh -1.34 3.65 9.25; Rh 1.34 0.41 -10.29; Rh -1.34 0.41 -10.29; Rh 4.03 5.28 -8.05; Rh 4.03 2.84 -9.23; Rh 1.34 1.22 10.40; Rh -1.35 1.22 10.40; Rh 4.03 3.65 9.25; Rh 0.00 -3.24 10.40; Rh 4.03 6.08 8.11; Rh 0.00 -4.05 -10.29; Rh -4.03 0.41 -10.29; Rh 4.03 0.41 -10.29; Rh 4.03 1.22 10.40; Rh -2.69 -3.24 10.40; Rh -4.03 1.22 10.40; Rh -2.69 -4.05 -10.29; Rh -4.03 -5.27 9.25; Rh 1.34 -1.21 11.54; Rh -1.34 -1.21 11.54; Rh 2.69 4.86 -10.29; Rh -4.03 -6.07 -9.23; Rh 1.34 -2.02 -11.56; Rh -1.34 -2.02 -11.56; Rh 0.00 2.43 -11.56; Rh 0.00 3.24 11.54; Rh 2.69 2.43 -11.56; Rh -2.69 2.43 -11.56; Rh 2.69 5.67 10.40; Rh 4.03 -1.21 11.54; Rh -4.03 -1.21 11.54; Rh 2.69 3.24 11.54; Rh -4.03 -2.02 -11.56; Rh 4.03 -2.02 -11.56; Rh 0.00 0.82 12.68; Rh 1.34 0.41 -12.82; Rh -1.34 0.41 -12.82; Rh 2.69 0.82 12.68; Rh -2.69 0.82 12.68; Rh -2.69 -5.67 11.54; Rh 1.34 -3.64 12.68; Rh -1.34 -3.64 12.68; Rh 0.00 -4.05 -12.82; Rh -4.03 0.41 -12.82; Rh 4.03 0.41 -12.82; Rh -2.69 -4.05 -12.82; Rh -4.03 -3.64 12.68; Rh 0.00 -1.61 13.87; Rh 2.69 4.86 -12.82; Rh 2.69 -1.61 13.87; Rh -2.69 -1.61 13.87; Rh 1.34 2.84 13.87; Rh -1.35 2.84 13.87; Rh 4.03 5.28 12.68; Rh 4.03 2.84 13.87; Rh -4.03 -6.07 13.87"}, "run_times": ["relaxations with the learned potential PET-MAD, which propose the guest's sites, 3 runs (108 to 168 atoms): 150 to 280 s each on 16 vCPUs (AMD EPYC).", "r²SCAN relaxation, 4 runs (108 to 109 atoms): 100 to 400 s each on 8 vCPUs (AMD EPYC).", "r²SCAN single point, with a search for lower electronic states, in the DFT code, 5 runs (108 to 168 atoms): 33 to 271 s each on one H200.", "PBEsol stresses of the perfect crystal, for its lattice, in the DFT code (1 atoms): 6 s on 16 vCPUs (AMD EPYC).", "PBEsol single point, with a search for lower electronic states, in the DFT code, 2 runs (108 atoms): 144 to 375 s each on 8 vCPUs (AMD EPYC).", "RPBE stresses of the perfect crystal, for its lattice, in the DFT code (1 atoms): 5 s on 16 vCPUs (AMD EPYC).", "RPBE single point, with a search for lower electronic states, in the DFT code, 2 runs (108 atoms): 247 to 387 s each on 8 vCPUs (AMD EPYC).", "r²SCAN relaxation, 11 runs (168 atoms): 10 to 21 s each on one H200.", "r²SCAN single point, with a search for lower electronic states, in the DFT code (168 atoms): 72 s on one H100.", "r²SCAN single point, with a search for lower electronic states, in the DFT code, 3 runs (168 atoms): 2,078 to 2,448 s each on 16 vCPUs (AMD EPYC).", "PBEsol single point, with a search for lower electronic states, in the DFT code, 3 runs (168 atoms): 37 to 41 s each on one H200.", "PBEsol single point, with a search for lower electronic states, in the DFT code (168 atoms): 33 s on one H100.", "RPBE single point, with a search for lower electronic states, in the DFT code (168 atoms): 39 s on one H200.", "RPBE single point, with a search for lower electronic states, in the DFT code, 3 runs (168 atoms): 42 to 52 s each on one H100."]}